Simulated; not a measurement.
{"formula": "SrTa4S8", "space_group": "P-1", "property": "orbital make-up of the electronic states", "method": {"name": "r²SCAN+rVV10, with Löwdin's projections of the states", "program": "our DFT code", "known_error": "In our tests on 61 crystals, our DFT code and VASP agreed within 0.05 eV on a centre and 1 point on a share nine times in ten, but another choice of orbitals often changes a share by 10 to 60% of itself, and typically moves a centre by 0.1 eV, or by 0.3 for an early metal's d and 0.7 for a metal's p."}, "notes": ["Our DFT code projects the states on free atoms' orbitals, made orthogonal by Löwdin's method, and our own script averages over energy, so counts and shares are approximate.", "A shell's centre is the mean energy of the middle 80% of its filled states, over all its element's atoms, and its marks are the means around their 10% and 90% points. Its count includes its share of the bonds, so a formally empty shell has one too.", "Energies are from the Fermi level, and states are counted down to −17 eV. A shell may have gaps between its marks, so its centre is a mean and needn't be a level. Weight in a distant band can pull a mark far out, and the centre too.", "Densities of states are of both spins, and are converged to about 5%, except beside narrow peaks and in dips. Those at the Fermi level are averaged over about 0.1 eV, so beside a steep edge they take in its tail.", "The rest of the states lies in shells that aren't named, such as most elements' outer s, or in no orbital, as between the atoms. Most metals' empty p shells aren't projected on, so their neighbours' counts and shares take in part of that weight.", "The empty d shell of Sr is projected on for the shares, and not for the counts.", "The d shell of Sr is wide enough to take in part of the neighbours' states, so its weight at the Fermi level can be too high.", "These states are calculated without spin–orbit coupling, which would split Ta 5d."], "structure": {"cell": {"a": 5.809, "b": 6.704, "c": 13.551, "alpha": 97.11, "beta": 94.37, "gamma": 90}, "sites": [["Sr", "2i", 0.1893, 0.249, 0.4963], ["Ta", "2i", 0.212, 0.8193, 0.7782], ["Ta", "2i", 0.2174, 0.3196, 0.778], ["Ta", "2i", 0.2896, 0.4279, 0.2226], ["Ta", "2i", 0.2893, 0.9334, 0.2225], ["S", "2i", 0.0263, 0.5379, 0.6601], ["S", "2i", 0.0265, 0.0421, 0.6602], ["S", "2i", 0.0653, 0.0987, 0.8901], ["S", "2i", 0.0649, 0.5963, 0.89], ["S", "2i", 0.4361, 0.1522, 0.1088], ["S", "2i", 0.4311, 0.6524, 0.1095], ["S", "2i", 0.4671, 0.7099, 0.3392], ["S", "2i", 0.4854, 0.2099, 0.3397]], "relaxed_in": "r²SCAN+rVV10", "starting_structure": "a guess, made by putting other elements into another crystal's structure, and relaxing or resizing it with learned potentials"}, "values": {"filled_shells": {"Ta 5d": {"electrons_per_atom": 3.9, "centre_eV": null, "lower_mark_eV": null, "upper_mark_eV": -0.3}, "S 3p": {"electrons_per_atom": 4.5, "centre_eV": -3.84, "lower_mark_eV": -6.0, "upper_mark_eV": -2.0}}, "states_at_the_fermi_level_per_eV_per_atom": 0.37, "mean_states_per_eV_per_atom_in_ranges_from_the_fermi_level": {"−1.5 to 0 eV": 0.31, "−0.3 to 0 eV": 0.5, "0 to 0.3 eV": 0.31, "0 to 1.5 eV": 0.1}, "shares_at_the_fermi_level_percent": {"Ta 5d": 74, "S 3p": 19, "Sr 4d": 1, "the rest": 5}, "states_at_the_fermi_level_per_eV_per_atom_of_its_element": {"Sr 4d": 0.067, "Ta 5d": 0.88, "S 3p": 0.12}}, "ground_state": {"method": "r²SCAN+rVV10", "program": "our DFT code", "energy_above_hull_meV_per_atom": 31, "magnetic_order": "none"}, "notes_on_the_results": {"notes": ["Part of Ta 5d lies far down, among the s bands, which pull its lower mark down to −9.7 eV, and can pull its centre too, which comes out at −3.27 eV, so neither is given as a value.", "Within 1.5 eV of the Fermi level the density of states, per eV and atom and averaged over about 0.1 eV, is highest (0.95) at −0.40 eV. It stays above half of that from −0.58 to −0.12 eV. Unaveraged, it is under 0.002, as in a gap or a very light band, from about −1.52 to −0.82 eV.", "The remaining notes are on the crystal's structure and ground state.", "An estimate puts this formula's other structure higher. It rests on a stored DFT result in ABINIT's r²SCAN, shifted by a fit to the scale of our DFT code's r²SCAN+rVV10. Only the shift depends on a structure that a learned potential relaxed."]}, "run_times": {"this_property": ["Our DFT code, r²SCAN+rVV10 single point with density of states, 2 runs (26 atoms, 108 k-points, 600-point k-mesh for the density of states): 3.3 to 3.5 min each on 16 vCPUs (AMD EPYC).", "Of these, the runs added for the analysis of the shells (methods run: r²SCAN+rVV10) used 53 vCPU-minutes.", "Of these, the runs added for the analysis of the Fermi level (methods run: r²SCAN+rVV10) used 57 vCPU-minutes.", "A calculation may also rest on runs that weren't added for it."]}}